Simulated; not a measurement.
{"property": "nucleation of a metal on a surface: a small cluster, flat against heaped", "metal": "Ti", "atoms": 5, "substrate": "bare TiC(100)", "series": ["Ti clusters on bare TiC(100), by the number of atoms", "Clusters of 5 atoms on bare TiC(100), by the metal", "Clusters of 5 Ti atoms, by the substrate"], "slab": "The slab was cut from the bulk crystal, with 4 atomic layers. The lowest 2 are held at the bulk's places. Its cell has 104 atoms. ", "method": "Plane-wave PAW DFT, with a dipole correction, a 3×3 k-mesh and 0.15 eV of Gaussian smearing, from which the energies are extrapolated to none. r²SCAN+rVV10 (cutoff 450 eV) chose the structures. RPBE (420 eV) and PBEsol (420 eV) relaxed those again wherever they give a value, with no wider search. All are on r²SCAN+rVV10's lattice. In the DFT code each final energy had a search for lower electronic states with collinear spins, which doesn't try every magnetic order. There is no spin–orbit, zero-point or thermal term, and no vibrations were calculated. The free atom is in each method's lowest state, which needn't be the real atom's.", "search": "The learned potentials PET-MAD-S v1.6.0 and PET-OMat-S v1.0.0 (with D3) and a third one relaxed 490 random, grown and altered starts, and any that split or came within 4.3 Å of its periodic image was dropped. r²SCAN+rVV10 at 450 eV on a 2×2 k-mesh shifted off Γ began to relax 24 of their low structures, and went on with 9, of which 4 had the full settings. A potential also chose some of the relaxations' steps, but every structure here ends on DFT's own forces (at most 0.06 eV/Å, or 0.08 in the other relaxed methods).", "definitions": "A cluster is heaped if an atom sits on top of others, or stands over 1.2 Å above one and clearly further from the slab, so an upright one counts. Any other is called flat, and can be tilted, puckered or even three-dimensional. Either may be a saddle. One under which a bond of the slab has parted counts apart, as reacted. Reactions, alloying and defects weren't searched for. But for their difference, the energies are of the lower of flat and heaped, and a positive binding is a gain.", "known_errors": "This method missed our own marks against measurements. In r²SCAN+rVV10, dimers' binding on metals had a median error of 47% (0.09 eV; always guessing the measured median gives 34%), too strong in 6 of 14, with the right sign in 10 of 11 changes over 0.1 eV. Lone atoms' binding, nearly all on metals, had a median error of 26% (0.53 eV; always guessing the measured median gives 15%), too strong in 21 of 26, with the right sign in 48 of 62 changes over 0.1 eV. Whether the flat cluster of six is the lower gave the observed wetting in 50 of 59 pairs, and wrongly said 'wets' in 9 and 'does not wet' in 0, while guessing that metals alone are wetted gets 50. No nitride, silica or passivated face was among these. A search of twice the effort from another seed, on 25 random pairs of this sort, ended over 0.1 eV lower for 8 of 129 structures and as much higher for 1 (by at most 1.2 eV, or 11% of that one's binding against free atoms). It found 6 forms that the first hadn't, and missed 3. With a denser mesh (and a metal one layer thicker) or a wider sheet, the binding per atom of 12 clusters of four against free atoms moved by at most 0.09 eV (2%). Heaped less flat moved by at most 0.11 eV (10% of its mean size), but for one case whose new search missed the lowest heap, by 2.0 eV.", "doubts": ["Some of these results are doubtful; see the notes after them."], "energies_eV": {"heaped less flat, for the whole cluster (positive if flat is lower)": {"r²SCAN+rVV10": 0.7, "RPBE": 0.81, "PBEsol": 0.78}, "binding per atom, against lone adatoms": {"r²SCAN+rVV10": 0.4, "RPBE": 0.52, "PBEsol": 0.58}, "binding of the last atom, against a lone adatom": {"r²SCAN+rVV10": 0.6, "RPBE": 0.68, "PBEsol": 0.7}, "energy per atom over the bulk metal": {"r²SCAN+rVV10": 0.69, "RPBE": 0.72, "PBEsol": 0.7}, "binding per atom, against free atoms": {"r²SCAN+rVV10": 4.18, "RPBE": 4.09, "PBEsol": 5.13}, "binding against two clusters, of 3 and 2 atoms": {"r²SCAN+rVV10": 0.91, "RPBE": 0.8, "PBEsol": 0.82}}, "agreement_on_the_sign": {"heaped less flat, for the whole cluster (positive if flat is lower)": "all 3 methods agree", "binding per atom, against lone adatoms": "all 3 methods agree"}, "reacted_over_the_lowest_intact_in_r²SCAN+rVV10_eV": -0.31, "structures_in_r²SCAN+rVV10": {"surface_cell_ang": [[11.02, 0.0], [0.0, 11.02]], "flat": {"shape": "planar", "raised_atoms": 0, "distances_between_neighbours_ang": [2.59, 2.6, 2.78, 2.79, 2.86, 3.19, 3.22], "each_atom's_nearest_in_the_slab_ang": ["C 2.09", "C 2.14, C 2.14", "C 2.09, C 2.19", "C 2.09, C 2.20", "C 2.08"], "heights_over_the_clean_slab's_highest_atom_but_H_ang": [2.01, 2.21, 1.96, 1.96, 2.0], "largest_move_of_a_slab_atom_but_H_ang": 0.74, "bader_charge_e": 3.63, "atoms'_Hirshfeld_moments_muB": [-0.2, 0.0, 1.3, 1.3, -0.2], "moment_of_the_cell_muB": 2.9, "work_function_eV": 3.25, "binding_within_the_cluster_lifted_off_and_frozen_eV": 7.29, "binding_of_that_frozen_cluster_to_the_slab_eV": 13.63, "distance_to_its_periodic_image_ang": 6.0, "atoms_from_its_middle_ang": ["Ti 1.90 0.28 -0.02", "Ti -0.48 -0.72 0.18", "Ti 2.19 -2.49 -0.07", "Ti -3.13 1.06 -0.07", "Ti -0.47 1.87 -0.03"], "nearest_slab_atoms_ang": ["C -0.12 2.63 -1.93", "C -1.68 0.21 -1.32", "C 2.48 0.91 -1.93", "C 0.84 -1.47 -1.31", "C 3.27 -3.27 -1.81", "C -4.28 1.77 -1.81", "Ti 3.00 -1.16 -2.18", "Ti -2.23 2.33 -2.18", "Ti -3.95 -0.41 -2.14", "Ti 1.14 -3.81 -2.14", "Ti 0.36 0.53 -2.20", "Ti -1.41 -2.11 -2.09"]}, "heaped": {"shape": "three-dimensional", "raised_atoms": 1, "distances_between_neighbours_ang": [2.5, 2.5, 2.5, 2.5, 3.07, 3.07, 3.07, 3.07], "each_atom's_nearest_in_the_slab_ang": ["C 1.95", "C 1.95", "C 1.95", "C 1.95", "Ti 3.29"], "heights_over_the_clean_slab's_highest_atom_but_H_ang": [2.01, 2.01, 2.01, 2.01, 3.24], "largest_move_of_a_slab_atom_but_H_ang": 0.07, "bader_charge_e": 2.18, "atoms'_Hirshfeld_moments_muB": [0.8, 0.8, 0.8, 0.8, 1.4], "moment_of_the_cell_muB": 5.9, "work_function_eV": 3.17, "binding_within_the_cluster_lifted_off_and_frozen_eV": 8.72, "binding_of_that_frozen_cluster_to_the_slab_eV": 11.49, "distance_to_its_periodic_image_ang": 6.8, "atoms_from_its_middle_ang": ["Ti -2.13 -0.43 -0.25", "Ti 2.13 0.43 -0.25", "Ti -0.43 2.13 -0.25", "Ti 0.43 -2.13 -0.25", "Ti 0.00 0.00 0.98"], "nearest_slab_atoms_ang": ["C -0.43 2.15 -2.20", "C -2.15 -0.43 -2.20", "C 2.15 0.43 -2.20", "C 0.43 -2.15 -2.20", "Ti 0.00 0.00 -2.31", "Ti 2.60 -1.74 -2.36", "Ti -2.60 1.74 -2.36", "Ti -1.74 -2.60 -2.36", "Ti 1.74 2.60 -2.36", "Ti 4.29 0.86 -2.39", "Ti -0.86 4.29 -2.39", "Ti 0.86 -4.29 -2.39", "Ti -4.29 -0.86 -2.39"]}, "reacted": {"shape": "planar", "distances_between_neighbours_ang": [2.57, 2.65, 2.66, 2.77, 2.87, 2.89], "each_atom's_nearest_in_the_slab_ang": ["C 2.09, C 2.21", "C 2.14, C 2.17", "C 2.10, C 2.22", "C 2.15, C 2.15", "C 2.02"], "heights_over_the_clean_slab's_highest_atom_but_H_ang": [1.99, 2.01, 2.0, 2.01, 2.06], "slab_bonds_parted": {"C–Ti": 1}, "largest_move_of_a_slab_atom_but_H_ang": 1.05, "bader_charge_e": 3.41, "atoms'_Hirshfeld_moments_muB": [-0.1, 1.1, 0.6, 0.8, -0.8], "moment_of_the_cell_muB": 2.2, "work_function_eV": 3.28, "distance_to_its_periodic_image_ang": 5.7, "atoms_from_its_middle_ang": ["Ti 0.41 1.49 -0.02", "Ti -1.89 -1.69 0.00", "Ti 0.96 -1.22 -0.02", "Ti -2.38 0.83 0.00", "Ti 2.90 0.59 0.04"], "nearest_slab_atoms_ang": ["C 3.38 0.68 -1.92", "C 0.79 2.36 -1.89", "C 1.63 -1.87 -1.90", "C -2.54 -2.67 -1.80", "C -3.37 1.49 -1.79", "C -0.73 -0.14 -0.98", "Ti 1.32 0.27 -2.21", "Ti -3.15 -0.63 -2.13", "Ti -1.31 2.08 -2.15", "Ti -0.41 -2.42 -2.15", "Ti 2.96 2.86 -2.09", "Ti 3.81 -1.50 -2.09", "Ti 5.48 1.12 -2.10"]}}, "lone_adatom": {"binding_against_the_free_atom_eV": {"r²SCAN+rVV10": 3.78, "RPBE": 3.57, "PBEsol": 4.55}, "in_r²SCAN+rVV10": {"each_atom's_nearest_in_the_slab_ang": ["C 2.07, C 2.07"], "heights_over_the_clean_slab's_highest_atom_but_H_ang": [1.73], "largest_move_of_a_slab_atom_but_H_ang": 0.27, "bader_charge_e": 1.08, "atoms'_Hirshfeld_moments_muB": [1.4], "moment_of_the_cell_muB": 1.8, "work_function_eV": 3.48}}, "free_atom's_unpaired_electrons": {"r²SCAN+rVV10": 4.0, "RPBE": 3.7, "PBEsol": 4.0}, "bulk_metal_cohesive_energy_eV": {"r²SCAN+rVV10": 4.87, "RPBE": 4.81, "PBEsol": 5.82}, "clean_slab_in_r²SCAN+rVV10": {"work_function_eV": 4.5}, "other_runs": "Those of the lone adatom, the clean slab and the other references are in this pair's record of two atoms, and each smaller cluster's in its own.", "notes_on_the_results": {"doubts": ["With 4 and 5 Ti a reacted structure lies lower in r²SCAN+rVV10, so the intact ones that the energies use are only metastable.", "The program questioned the state or energy of the flat cluster in RPBE (reoriented_spins)."]}, "run_times": ["relaxations with a learned potential, and not DFT, 5 runs (109 atoms): 1 to 26 s each on one shared H100.", "search for a cluster's structures on the learned potential PET-MAD-S v1.6.0 (109 atoms): 754 s on 8 vCPUs (AMD EPYC).", "search for a cluster's structures on the learned potential PET-OMat-S v1.0.0 (109 atoms): 580 s on 8 vCPUs (AMD EPYC).", "r²SCAN+rVV10 points of a first look at a cluster, in the DFT code, 12 runs (109 atoms): 230 to 991 s each on 16 vCPUs (AMD EPYC, AMD EPYC 9755, Intel Xeon, Intel Xeon 6975P-C).", "r²SCAN+rVV10 points of a first look at a cluster (first steps chosen on PET-MAD-S v1.6.0, corrected to them), in the DFT code, 5 runs (109 atoms): 304 to 598 s each on 16 vCPUs (AMD EPYC, Intel Xeon, Intel Xeon 6975P-C).", "r²SCAN+rVV10 points of a first look at a cluster (first steps chosen on PET-OMat-S v1.0.0, corrected to them), in the DFT code, 7 runs (109 atoms): 236 to 1,305 s each on 16 vCPUs (AMD EPYC, AMD EPYC 9755, Intel Xeon).", "r²SCAN+rVV10 points that relax a cluster, in the DFT code, 5 runs (109 atoms): 388 to 1,384 s each on 16 vCPUs (AMD EPYC, Intel Xeon).", "r²SCAN+rVV10 points that relax a cluster (first steps chosen on PET-MAD-S v1.6.0, corrected to them), in the DFT code (109 atoms): 472 s on 16 vCPUs (AMD EPYC).", "r²SCAN+rVV10 points that relax a cluster (first steps chosen on PET-OMat-S v1.0.0, corrected to them), in the DFT code (109 atoms): 258 s on 16 vCPUs (AMD EPYC).", "r²SCAN+rVV10 points that relax a cluster, with the search for lower states, in the DFT code, 3 runs (109 atoms): 1,056 to 1,805 s each on 32 vCPUs (AMD EPYC, Intel Xeon).", "r²SCAN+rVV10 points that relax a cluster, with the search for lower states (first steps chosen on PET-MAD-S v1.6.0, corrected to them), in the DFT code (109 atoms): 818 s on 32 vCPUs (AMD EPYC).", "RPBE points that relax a cluster, with the search for lower states, in the DFT code (109 atoms): 479 s on 32 vCPUs (Intel Xeon).", "PBEsol points that relax a cluster, with the search for lower states, in the DFT code (109 atoms): 613 s on 32 vCPUs (Intel Xeon).", "r²SCAN+rVV10 single points of a cluster lifted off its slab, with the search for lower states, in the DFT code, 2 runs (5 atoms): 300 to 762 s each on 8 vCPUs (AMD EPYC).", "RPBE points that relax a cluster, with the search for lower states (first steps chosen on PET-MAD-S v1.6.0, corrected to them), in the DFT code (109 atoms): 406 s on 32 vCPUs (AMD EPYC).", "PBEsol points that relax a cluster, with the search for lower states (first steps chosen on PET-MAD-S v1.6.0, corrected to them), in the DFT code (109 atoms): 278 s on 32 vCPUs (Intel Xeon)."]}